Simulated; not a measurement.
{"formula": "Ca6(Te2O6)(TeO3)2Br4", "space_group": "C2/m", "property": "Bader charges", "method": {"name": "r²SCAN, with Bader's analysis of the density", "program": "our DFT code", "known_error": "In our tests on over 100 crystals, our DFT code's and VASP's mean charges of an element differed by 0.01 e in the median, and by about 0.3 e at most, in perchlorates, where our DFT code's match a calculation with all the electrons."}, "notes": ["A Bader charge is not an oxidation state: in a salt it's usually smaller, and in an alloy it also counts how the atoms share the space.", "Our own script averages the atoms' charges, and gives any maximum of the density on a bond between two like atoms of a non-metal or metalloid to those atoms.", "The values leave out spin–orbit coupling.", "The remaining notes are on the crystal's structure and ground state.", "The gap in r²SCAN is typically 20 to 30% too narrow, by our tests."], "structure": {"cell": {"a": 16.416, "b": 5.54, "c": 10.835, "beta": 106.85}, "sites": [["Ca", "4i", 0.028, 0, 0.1816], ["Ca", "4i", 0.2551, 0, 0.2264], ["Ca", "4i", 0.3274, 0, 0.6096], ["Te", "4i", 0.1193, 0, 0.5659], ["Te", "4i", 0.3934, 0, 0.9466], ["Br", "4i", 0.1748, 0, 0.8965], ["Br", "4i", 0.4735, 0, 0.3024], ["O", "4g", 0, 0.2787, 0], ["O", "4i", 0.1023, 0, 0.3901], ["O", "8j", 0.1408, 0.2659, 0.1884], ["O", "8j", 0.2008, 0.2475, 0.596]], "relaxed_in": "r²SCAN", "starting_structure": "a guess, made by putting other elements into another crystal's structure, and relaxing or resizing it with learned potentials"}, "values": {"mean_charges_e": {"Ca": 1.64, "Te": 2.29, "Br": -0.8, "O": -1.32}, "mean_basin_volumes_Å3": {"Ca": 12.8, "Te": 18.8, "Br": 36.2, "O": 14.6}}, "ground_state": {"method": "r²SCAN", "program": "our DFT code", "energy_above_hull_meV_per_atom": 0, "magnetic_order": "none"}, "run_times": {"this_property": ["Our DFT code, r²SCAN single point with Bader charges (26 atoms, 108 k-points): 32 s on 16 vCPUs (Intel Xeon)."]}}